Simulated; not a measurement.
{"property": "nucleation of a metal on a surface: a small cluster, flat against heaped", "metal": "In", "atoms": 5, "substrate": "W(110), with half a layer of O in threefold hollows (2×1)", "series": ["In clusters on W(110), with half a layer of O in threefold hollows (2×1), by the number of atoms", "Clusters of 5 atoms on W(110), with half a layer of O in threefold hollows (2×1), by the metal", "Clusters of 5 In atoms, by the substrate"], "slab": "The slab was cut from the bulk crystal, with 4 atomic layers. The lowest 2 are held at the bulk's places. Its cell has 72 atoms.", "method": "Plane-wave PAW DFT, with a dipole correction, a 3×3 k-mesh and 0.15 eV of Gaussian smearing, from which the energies are extrapolated to none. r²SCAN+rVV10 (cutoff 570 eV) chose the structures. RPBE (510 eV) and PBEsol (510 eV) relaxed those again wherever they give a value, with no wider search. All are on r²SCAN+rVV10's lattice. In the DFT code each final energy had a search for lower electronic states with collinear spins, which doesn't try every magnetic order. There is no spin–orbit, zero-point or thermal term, and no vibrations were calculated. The free atom is in each method's lowest state, which needn't be the real atom's.", "search": "The learned potentials PET-MAD-S v1.6.0 and PET-OMat-S v1.0.0 (with D3) and a third one relaxed 550 random, grown and altered starts, and any that split or came within 4.3 Å of its periodic image was dropped. r²SCAN+rVV10 at 450 eV on a 2×2 k-mesh shifted off Γ began to relax 22 of their low structures, and went on with 8, of which 5 had the full settings. A potential also chose some of the relaxations' steps, but every structure here ends on DFT's own forces (at most 0.06 eV/Å, or 0.08 in the other relaxed methods).", "definitions": "A cluster is heaped if an atom sits on top of others, or stands over 1.2 Å above one and clearly further from the slab, so an upright one counts. Any other is called flat, and can be tilted, puckered or even three-dimensional. Either may be a saddle. One under which a bond of the slab has parted counts apart, as reacted. Reactions, alloying and defects weren't searched for. But for their difference, the energies are of the lower of flat and heaped, and a positive binding is a gain.", "known_errors": "This method missed our own marks against measurements. In r²SCAN+rVV10, dimers' binding on metals had a median error of 47% (0.09 eV; always guessing the measured median gives 34%), too strong in 6 of 14, with the right sign in 10 of 11 changes over 0.1 eV. Lone atoms' binding, nearly all on metals, had a median error of 26% (0.53 eV; always guessing the measured median gives 15%), too strong in 21 of 26, with the right sign in 48 of 62 changes over 0.1 eV. Whether the flat cluster of six is the lower gave the observed wetting in 50 of 59 pairs, and wrongly said 'wets' in 9 and 'does not wet' in 0, while guessing that metals alone are wetted gets 50. No nitride, silica or passivated face was among these. A search of twice the effort from another seed, on 25 random pairs of this sort, ended over 0.1 eV lower for 8 of 129 structures and as much higher for 1 (by at most 1.2 eV, or 11% of that one's binding against free atoms). It found 6 forms that the first hadn't, and missed 3. With a denser mesh (and a metal one layer thicker) or a wider sheet, the binding per atom of 12 clusters of four against free atoms moved by at most 0.09 eV (2%). Heaped less flat moved by at most 0.11 eV (10% of its mean size), but for one case whose new search missed the lowest heap, by 2.0 eV.", "doubts": ["Some of these results are doubtful; see the notes after them."], "note": "Its flat form's atoms differ in height by 1.0 Å, so that form isn't a level layer.", "energies_eV": {"heaped less flat, for the whole cluster (positive if flat is lower)": {"r²SCAN+rVV10": 0.45, "PBEsol": 0.37}, "binding per atom, against lone adatoms": {"r²SCAN+rVV10": 0.03, "PBEsol": 0.01}, "binding of the last atom, against a lone adatom": {"r²SCAN+rVV10": -0.08}, "binding per atom, against free atoms": {"r²SCAN+rVV10": 2.78, "PBEsol": 2.74}, "binding against two clusters, of 3 and 2 atoms": {"r²SCAN+rVV10": -0.26, "PBEsol": -0.36}}, "agreement_on_the_sign": {"heaped less flat, for the whole cluster (positive if flat is lower)": "all 2 methods agree", "binding per atom, against lone adatoms": "too close to tell, as a value is within 0.04 eV of zero"}, "changes_of_form": ["In RPBE the flat cluster fell apart."], "structures_in_r²SCAN+rVV10": {"surface_cell_ang": [[10.95, 0.0], [-3.65, 10.32]], "flat": {"shape": "three-dimensional", "raised_atoms": 0, "distances_between_neighbours_ang": [3.07, 3.22, 3.23, 3.36, 3.4], "each_atom's_nearest_in_the_slab_ang": ["O 2.78, W 2.91", "O 2.55", "O 2.28", "O 2.73, W 2.95", "O 2.79, W 3.04, W 3.04, W 3.13"], "heights_over_the_clean_slab's_highest_atom_but_H_ang": [1.39, 1.38, 2.35, 1.43, 1.38], "largest_move_of_a_slab_atom_but_H_ang": 0.13, "bader_charge_e": 1.61, "atoms'_Hirshfeld_moments_muB": [0.0, 0.0, 0.0, 0.0, 0.0], "moment_of_the_cell_muB": 0.0, "work_function_eV": 4.2, "binding_within_the_cluster_lifted_off_and_frozen_eV": 5.27, "binding_of_that_frozen_cluster_to_the_slab_eV": 8.64, "distance_to_its_periodic_image_ang": 5.3, "atoms_from_its_middle_ang": ["In -2.46 -0.73 -0.19", "In 1.99 1.46 -0.21", "In 0.74 -1.36 0.76", "In 1.12 4.40 -0.16", "In -1.39 -3.77 -0.21"], "nearest_slab_atoms_ang": ["O 0.70 -1.50 -1.51", "O -0.18 1.10 -1.50", "O -1.13 3.68 -1.53", "O -4.78 -1.48 -1.53", "O -3.84 -4.06 -1.51", "W -1.70 0.34 -2.79", "W 1.95 5.50 -2.77", "W 1.12 0.16 -2.77", "W -0.81 -2.26 -2.78", "W -2.52 -5.01 -2.74", "W 2.85 2.90 -2.75", "W 0.12 -4.85 -2.73", "W -3.43 -2.42 -2.75", "W 0.22 2.74 -2.75", "W -4.32 0.19 -2.72", "W -0.67 5.36 -2.72", "W 3.77 0.31 -2.72", "O 1.61 -4.04 -1.54"]}, "heaped": {"shape": "three-dimensional", "raised_atoms": 1, "distances_between_neighbours_ang": [3.12, 3.14, 3.14, 3.2, 3.24], "each_atom's_nearest_in_the_slab_ang": ["O 2.57", "O 2.69, W 2.97", "O 2.43, O 2.60", "O 3.83", "O 2.62"], "heights_over_the_clean_slab's_highest_atom_but_H_ang": [1.36, 1.39, 1.54, 3.7, 1.51], "largest_move_of_a_slab_atom_but_H_ang": 0.15, "bader_charge_e": 1.51, "atoms'_Hirshfeld_moments_muB": [0.0, 0.0, 0.0, 0.0, 0.0], "moment_of_the_cell_muB": 0.0, "work_function_eV": 4.18, "binding_within_the_cluster_lifted_off_and_frozen_eV": 5.9, "binding_of_that_frozen_cluster_to_the_slab_eV": 7.57, "distance_to_its_periodic_image_ang": 4.6, "atoms_from_its_middle_ang": ["In 0.76 0.90 -0.54", "In 1.88 -2.09 -0.51", "In -2.32 -1.61 -0.36", "In 0.03 -1.03 1.80", "In -0.35 3.83 -0.39"], "nearest_slab_atoms_ang": ["O -0.48 -2.23 -1.80", "O -1.41 0.35 -1.80", "O -2.35 2.94 -1.84", "W 1.64 2.18 -3.06", "W 0.82 -3.15 -3.08", "W 0.73 4.76 -3.08", "W -2.92 -0.41 -3.10", "W -0.10 -0.57 -3.09", "W -2.01 -2.99 -3.10", "W 3.46 -2.98 -3.03", "W 2.55 -0.39 -3.04", "W -1.89 4.63 -3.05", "W -0.99 2.02 -3.06", "O 4.96 -2.19 -1.84"]}}, "lone_adatom": {"binding_against_the_free_atom_eV": {"r²SCAN+rVV10": 2.75, "RPBE": 2.07, "PBEsol": 2.74}, "in_r²SCAN+rVV10": {"each_atom's_nearest_in_the_slab_ang": ["O 2.63, W 3.01"], "heights_over_the_clean_slab's_highest_atom_but_H_ang": [1.44], "largest_move_of_a_slab_atom_but_H_ang": 0.08, "bader_charge_e": 0.45, "atoms'_Hirshfeld_moments_muB": [0.0], "moment_of_the_cell_muB": 0.0, "work_function_eV": 4.77}}, "free_atom's_unpaired_electrons": {"r²SCAN+rVV10": 1.0, "RPBE": 1.0, "PBEsol": 1.0}, "clean_slab_in_r²SCAN+rVV10": {"work_function_eV": 5.13}, "other_runs": "Those of the lone adatom, the clean slab and the other references are in this pair's record of two atoms, and each smaller cluster's in its own.", "notes_on_the_results": {"doubts": ["With 5 In a learned potential gave a lower structure that came too near its periodic image, such as an endless chain, so a larger cell may hold a lower and longer shape."]}, "run_times": ["relaxations with a learned potential, and not DFT, 5 runs (77 atoms): 1 to 31 s each on one shared H100.", "search for a cluster's structures on the learned potential PET-MAD-S v1.6.0 (77 atoms): 380 s on 8 vCPUs (Intel Xeon).", "search for a cluster's structures on the learned potential PET-OMat-S v1.0.0 (77 atoms): 381 s on 8 vCPUs (Intel Xeon).", "r²SCAN+rVV10 points of a first look at a cluster, in the DFT code, 9 runs (77 atoms): 10 to 17 s each on one H100.", "r²SCAN+rVV10 points of a first look at a cluster (first steps chosen on PET-OMat-S v1.0.0, corrected to them), in the DFT code, 7 runs (77 atoms): 16 to 30 s each on one H100.", "r²SCAN+rVV10 points of a first look at a cluster (first steps chosen on PET-MAD-S v1.6.0, corrected to them), in the DFT code, 6 runs (77 atoms): 18 to 25 s each on one H100.", "r²SCAN+rVV10 points that relax a cluster (first steps chosen on PET-OMat-S v1.0.0, corrected to them), in the DFT code, 3 runs (77 atoms): 22 to 42 s each on one H100.", "r²SCAN+rVV10 points that relax a cluster (first steps chosen on PET-MAD-S v1.6.0, corrected to them), in the DFT code (77 atoms): 16 s on one H100.", "r²SCAN+rVV10 points that relax a cluster, with the search for lower states, in the DFT code, 3 runs (77 atoms): 45 to 84 s each on one H100.", "r²SCAN+rVV10 points that relax a cluster, with the search for lower states (first steps chosen on PET-OMat-S v1.0.0, corrected to them), in the DFT code, 2 runs (77 atoms): 55 to 75 s each on one H100.", "RPBE points that relax a cluster, with the search for lower states (first steps chosen on PET-OMat-S v1.0.0, corrected to them), in the DFT code (77 atoms): 66 s on one H100.", "PBEsol points that relax a cluster, with the search for lower states (first steps chosen on PET-OMat-S v1.0.0, corrected to them), in the DFT code (77 atoms): 34 s on one H100.", "r²SCAN+rVV10 single points of a cluster lifted off its slab, with the search for lower states, in the DFT code, 2 runs (5 atoms): 11 to 23 s each on one H100.", "RPBE points that relax a cluster, with the search for lower states, in the DFT code (77 atoms): 36 s on one H100.", "PBEsol points that relax a cluster, with the search for lower states, in the DFT code (77 atoms): 25 s on one H100."]}